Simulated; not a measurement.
{"formula": "Eu2Sn3O8", "space_group": "C2/m", "property": "orbital make-up of the electronic states", "method": {"name": "r²SCAN, with Löwdin's projections of the states", "program": "our DFT code", "known_error": "In our tests on 61 crystals, our DFT code and VASP agreed within 0.05 eV on a centre and 1 point on a share nine times in ten, but another choice of orbitals often changes a share by 10 to 60% of itself, and typically moves a centre by 0.1 eV, or by 0.3 for an early metal's d and 0.7 for a metal's p."}, "notes": ["Our DFT code projects the states on free atoms' orbitals, made orthogonal by Löwdin's method, and our own script averages over energy, so counts and shares are approximate.", "A shell's centre is the mean energy of the middle 80% of its filled states, over all its element's atoms, and its marks are the means around their 10% and 90% points. Its count includes its share of the bonds, so a formally empty shell has one too.", "What a shell has below the lowest energy that is counted, as in the 2s bands of N, O and F, is left out, so its count can be short.", "Energies are from the Fermi level, and states are counted down to −12 eV, or −17 for Sn 5s. A shell may have gaps between its marks, so its centre is a mean and needn't be a level. Weight in a distant band can pull a mark far out, and the centre too.", "Densities of states are of both spins, and are converged to about 5%, except beside narrow peaks and in dips. Those at the Fermi level are averaged over about 0.1 eV, so beside a steep edge they take in its tail.", "The rest of the states lies in shells that aren't named, such as most elements' outer s, or in no orbital, as between the atoms. Most metals' empty p shells aren't projected on, so their neighbours' counts and shares take in part of that weight.", "The d shell of Eu is wide enough to take in part of the neighbours' states, so its weight in the filled states and at the Fermi level can be too high.", "These states are calculated without spin–orbit coupling, which would split Eu 4f and Sn 5p.", "The remaining notes are on the crystal's structure and ground state.", "r²SCAN can make the volume of a compound of divalent Eu 5% too small.", "r²SCAN can choose the wrong magnetic order in a metal."], "caution": "The crystal's structure or ground state is in some doubt; see the notes after the results.", "structure": {"cell": {"a": 11.752, "b": 6.478, "c": 5.416, "beta": 110.73}, "sites": [["Eu", "4i", 0.2818, 0, 0.8411], ["Sn", "2a", 0, 0, 0], ["Sn", "4h", 0, 0.261, 0.5], ["O", "4i", 0.0974, 0, 0.4102], ["O", "4i", 0.3934, 0, 0.5456], ["O", "8j", 0.1053, 0.2176, 0.8958]], "relaxed_in": "r²SCAN", "starting_structure": "a guess, made by putting other elements into another crystal's structure, and relaxing or resizing it with learned potentials"}, "values": {"filled_shells": {"Eu 5d": {"electrons_per_atom": 0.8, "centre_eV": -5.85, "lower_mark_eV": -8.5, "upper_mark_eV": -4.1}, "Eu 4f": {"electrons_per_atom": 6.8, "centre_eV": -0.25, "lower_mark_eV": -0.4, "upper_mark_eV": -0.1}, "Sn 5s": {"electrons_per_atom": 0.7, "centre_eV": -9.57, "lower_mark_eV": -10.2, "upper_mark_eV": -6.1}, "Sn 5p": {"electrons_per_atom": 0.9, "centre_eV": -7.09, "lower_mark_eV": -8.1, "upper_mark_eV": -5.8}, "O 2p": {"electrons_per_atom": 5.0, "centre_eV": -5.66, "lower_mark_eV": -8.4, "upper_mark_eV": -4.4}}, "states_at_the_fermi_level_per_eV_per_atom": null, "mean_states_per_eV_per_atom_in_ranges_from_the_fermi_level": {"−1.5 to 0 eV": 0.72, "−0.3 to 0 eV": 2.1, "0 to 0.3 eV": 0.13, "0 to 1.5 eV": 0.098}, "shares_at_the_fermi_level_percent": {"Eu 4f": 93, "O 2p": 2, "Sn 5s": 2, "Eu 5d": 1, "the rest": 2}, "states_at_the_fermi_level_per_eV_per_atom_of_its_element": null}, "ground_state": {"method": "r²SCAN", "program": "our DFT code", "energy_above_hull_meV_per_atom": 68, "magnetic_order": "antiferromagnetic", "kind_of_order_is_decided_in_this_method": false}, "notes_on_the_results": {"notes": ["No value is given for the states at the Fermi level, since the states vary too steeply with energy there for an average to describe them.", "Within 1.5 eV of the Fermi level the density of states, per eV and atom and averaged over about 0.1 eV, is highest (2.96) at −0.25 eV. It stays above half of that from −0.42 to −0.08 eV. Unaveraged, it is under 0.002, as in a gap or a very light band, from about −4.06 to −1.06 eV.", "The remaining notes are on the crystal's structure and ground state.", "The magnetic order is undecided, since the lowest states are too close to rank with confidence.", "r²SCAN puts europium's filled 4f states too high, which often closes a gap. In that functional the crystal's electrons nearly fill whole bands, so the real one may well be a semiconductor."]}, "run_times": {"this_property": ["Our DFT code, r²SCAN single point with density of states (26 atoms, 7×7×7 k-mesh, 12×12×12 k-mesh for the density of states, spin-polarised): 5.8 min on 16 vCPUs (Intel Xeon)."]}}